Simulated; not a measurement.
{"property": "how strain changes a point defect's energies", "host": "zircon-type ZrSiO4", "formula": "ZrSiO4", "defect": "a vacancy of Zr paired with an interstitial H", "symbol": "v_Zr–H_i", "method": "Plane-wave PAW DFT, in a supercell of 180 sites with one k-point away from Γ, Gaussian smearing of 0.01 eV and no symmetry, at 0 K and without vibrations, dispersion or spin–orbit coupling. Each charge starts from its own lowest site, structure and spin, which a search of many sites, rebonded shapes and random moves had found in r²SCAN and HSE06, without strain and with an older build. HSE06 relaxed the atoms to 0.005 eV/Å without strain, and to 0.01 at each strain of the series. DD-r²SCAN and r²SCAN each moved the atoms again, without strain. Each method has its own lattice and elastic constants, and its cutoff's middle is 510 eV in HSE06, 570 eV in DD-r²SCAN and 570 eV in r²SCAN. DD-r²SCAN is a dielectric-dependent global hybrid on r²SCAN, whose 25.7% of exact exchange is the inverse of r²SCAN's optical permittivity. Each relaxed cell was searched for lower electronic states. A strained one starts from the unstrained structure and magnetic order, so another form may come lower under strain. Dipoles come from the stress less the perfect supercell's, averaged over the defect's own symmetry. Charged formation energies have Kumagai and Oba's correction, with r²SCAN's static permittivity and its slope in the strain. Their dipoles take the band edge's own slope, in place of the program's estimated offset.", "known_error": "Against measurements, and as a share of their mean size, HSE06 missed the volumes of 12 dopants in Si, Ge, GaAs and diamond by 20% on average, the pressure shifts of 16 levels in Si, Ge, GaAs and InP by 19%, and the traceless dipoles of 6 defects in Si and diamond by 26%, with every clear sign right. Most of those levels' shifts are largely the band's own. No other host was checked, and so no oxide or nitride.", "definitions": "Strain and stress are positive in tension. The conventional cell's a lies along x and its b in the plane of x and y, and tensors are listed as xx, yy, zz, yz, xz and xy. The elastic dipole is minus the formation energy's slope in the strain, with the atoms' chemical potentials fixed. The relaxation volume is that energy's slope in the pressure, where 1 Å³ is 6.24 meV/GPa. It's the crystal's change of volume at a fixed number of sites. An atom's listed neighbours are only its nearest, and may leave out bonds that are over about a tenth longer. So these volumes and the series leave out the new site that a vacancy's atom may take elsewhere, which its formation volume and enthalpy would include. A charged defect's values depend on where its electrons go, and have the Fermi level tied to the valence band's top unless they name the conduction band. Where a strain splits either edge, dipoles and slopes take its mean, while the series takes the highest valence state and the lowest conduction one. Under biaxial strain the crystal is a film on the named plane with a free face, and under uniaxial stress a bar along the named direction with free sides, both by linear elasticity. Slopes are for the printed orientation under each equivalent plane or direction. The series takes at each sign the one that lowers the energy most, as if the defect could turn. Each charge is oriented and turned by itself, so the difference of two charges' printed slopes needn't be a level's. The values hold only for the printed form and its copies under the host's symmetry. Any form on an unlike site or along an unlike bond wasn't strained, though it can lie close in energy and have slopes of the other sign.", "notes": ["By the search it can also take the charge +1 and +2, at which it wasn't strained."], "host_crystal": {"space_group": "I4_1/amd", "a_b_c_Å": {"HSE06": [6.616, 6.616, 5.966], "DD-r²SCAN": [6.585, 6.585, 5.952], "r²SCAN": [6.623, 6.623, 5.988]}, "volume_per_atom_Å3": {"HSE06": 10.88, "DD-r²SCAN": 10.75, "r²SCAN": 10.94}, "bulk_modulus_GPa": {"HSE06": 223, "DD-r²SCAN": 238, "r²SCAN": 223}, "elastic_constants_in_HSE06_GPa": {"C11": 415, "C12": 65, "C13": 156, "C33": 491, "C44": 111, "C66": 50}, "band_gap_eV": {"HSE06": 6.49, "DD-r²SCAN": 7.79, "r²SCAN": 5.24}, "gap_under_pressure_meV_per_GPa": {"HSE06": 27.5, "DD-r²SCAN": 26.8, "r²SCAN": 27.6}, "dipole_to_add_per_unit_charge_for_the_conduction_band_in_HSE06_eV": [6.3, 6.3, 5.6, 0.0, 0.0, 0.0]}, "states": [{"charge": -1, "net_spin_μB": 0, "structure_in_HSE06": {"point_group_within_0.1_Å": "1", "in_words": "One H lies between the sites, with 1 O at 0.97 Å. A site of Zr, which in the perfect crystal has 8 neighbours at a mean 2.20 Å, is empty, with 1 O at 1.89 Å, 4 O at 2.19 to 2.25 Å, 2 O at 2.43 to 2.44 Å and 1 O at 2.59 Å from its middle. The host's other largest moves are O by 0.89 Å, O by 0.65 Å, O by 0.44 Å and O by 0.34 Å.", "nearest_atoms_Å": ["H 0.63 0.22 -0.28", "O 1.51 -0.16 -0.16", "O -1.01 -1.77 1.28", "O -0.52 1.06 -1.80", "O -0.60 1.94 0.66", "O -2.85 -0.21 -0.06", "O -1.65 -0.84 2.18", "O -0.61 -1.56 -1.77", "O 0.84 -0.18 2.41", "O -0.64 -4.30 0.64"]}, "Bader_charges_and_volumes_in_HSE06": "H +0.69 e and 1.7 Å³; the perfect host's O -1.53 e and 13.3 Å³; the perfect host's Si +3.30 e and 2.8 Å³; the perfect host's Zr +2.81 e and 9.5 Å³", "elastic_dipole_eV": {"HSE06": [11.5, 0.4, 13.1, -1.0, 2.5, 3.0], "DD-r²SCAN": [9.8, -1.8, 12.2, -1.5, 2.6, 3.1], "r²SCAN": [9.3, -1.7, 11.5, -1.3, 2.5, 3.0]}, "relaxation_volume_Å3": {"HSE06": 5.3, "DD-r²SCAN": 3.9, "r²SCAN": 3.9}, "relaxation_volume_with_the_Fermi_level_at_the_conduction_band_Å3": {"HSE06": 0.9, "DD-r²SCAN": -0.4, "r²SCAN": -0.5}, "slopes_of_the_formation_energy": {"meV_per_%_of_biaxial_strain": {"(0 0 1)": {"HSE06": -36, "DD-r²SCAN": -3, "r²SCAN": -3}}, "meV_per_%_of_strain_under_uniaxial_stress": {"[1 0 0]": {"HSE06": -76, "DD-r²SCAN": -62, "r²SCAN": -59}, "[0 1 0]": {"HSE06": 41, "DD-r²SCAN": 60, "r²SCAN": 56}}}}, {"charge": -3, "net_spin_μB": 0, "structure_in_HSE06": {"point_group_within_0.1_Å": "1", "in_words": "One H lies between the sites, with 1 O at 0.97 Å. A site of Zr, which in the perfect crystal has 8 neighbours at a mean 2.20 Å, is empty, with 4 O at 2.16 to 2.23 Å and 4 O at 2.47 to 2.52 Å from its middle.", "nearest_atoms_Å": ["H 0.13 0.59 0.27", "O -0.10 1.53 0.16", "O 1.17 -0.50 1.83", "O 2.05 -0.55 -0.63", "O -0.13 -2.79 0.12", "O -2.33 -0.57 -0.64", "O -0.13 0.76 -2.37", "O -1.47 -0.55 1.88", "O -0.13 -1.92 -2.40"]}, "Bader_charges_and_volumes_in_HSE06": "H +0.69 e and 1.9 Å³", "elastic_dipole_eV": {"HSE06": [12.7, 11.2, 21.2, -2.1, 0.2, 0.4], "DD-r²SCAN": [11.3, 9.9, 21.4, -2.3, 0.2, 0.3], "r²SCAN": [10.8, 9.4, 20.3, -2.1, 0.2, 0.4]}, "relaxation_volume_Å3": {"HSE06": 9.9, "DD-r²SCAN": 8.7, "r²SCAN": 8.8}, "relaxation_volume_with_the_Fermi_level_at_the_conduction_band_Å3": {"HSE06": -3.3, "DD-r²SCAN": -4.2, "r²SCAN": -4.4}, "slopes_of_the_formation_energy": {"meV_per_%_of_biaxial_strain": {"(0 0 1)": {"HSE06": -104, "DD-r²SCAN": -77, "r²SCAN": -72}}, "meV_per_%_of_strain_under_uniaxial_stress": {"[1 0 0]": {"HSE06": -58, "DD-r²SCAN": -44, "r²SCAN": -41}, "[0 1 0]": {"HSE06": -42, "DD-r²SCAN": -29, "r²SCAN": -27}}}}], "levels": [{"transition": "(-1/-3)", "above_the_valence_band_eV": {"HSE06": 1.86, "DD-r²SCAN": 2.45, "r²SCAN": 0.95}, "growth_of_its_distance_from_the_valence_band_meV_per_GPa": {"HSE06": 14, "DD-r²SCAN": 15, "r²SCAN": 15}, "growth_of_its_distance_from_the_conduction_band_meV_per_GPa": {"HSE06": 13, "DD-r²SCAN": 12, "r²SCAN": 12}}], "agreement_of_the_methods": "Each of the defect's volumes and slopes has 3 methods. Of the 12 that aren't close to zero, they differ on the sign of 1 (the volume of the charge -1 at the conduction band), and their range is a median 28% of the largest size. They agree on the order of the charges' volumes.", "series_in_HSE06": {"hydrostatic_pressure": {"volume_change_%": [-1.5, 0.0, 1.5], "pressure_GPa": [3.49, 0.0, -3.21], "band_gap_eV": [6.585, 6.493, 6.4], "charge_-1": {"change_in_formation_energy_meV": [81, 0, -134], "mean_distance_from_H_to_its_1_nearest_O_Å": [0.974, 0.973, 0.973], "mean_distance_from_an_empty_site_of_Zr_to_its_neighbours_Å": [2.255, 2.278, 2.302]}, "charge_-3": {"change_in_formation_energy_meV": [188, 0, -230], "mean_distance_from_H_to_its_1_nearest_O_Å": [0.971, 0.97, 0.969], "mean_distance_from_an_empty_site_of_Zr_to_its_neighbours_Å": [2.33, 2.355, 2.38]}, "(-1/-3)_above_the_valence_band_eV": [1.918, 1.865, 1.817]}, "biaxial_strain_on_(0 0 1)": {"strain_%": [-2.0, -1.0, 0.0, 1.0, 2.0], "stress_GPa": [-8.5, -4.03, 0.0, 3.61, 6.8], "volume_change_per_unit_strain": 1.37, "band_gap_eV": [6.677, 6.583, 6.493, 6.401, 6.307], "rise_of_the_valence_top_beyond_its_mean_slope_meV": [0, 2, 0, 2, 7], "charge_-1": {"change_in_formation_energy_meV": [-86, -7, 0, -70, -214], "mean_distance_from_H_to_its_1_nearest_O_Å": [0.974, 0.973, 0.973, 0.973, 0.973], "mean_distance_from_an_empty_site_of_Zr_to_its_neighbours_Å": [2.247, 2.263, 2.278, 2.293, 2.306]}, "charge_-3": {"change_in_formation_energy_meV": [84, 68, 0, -137, -326], "mean_distance_from_H_to_its_1_nearest_O_Å": [0.97, 0.97, 0.97, 0.97, 0.971], "mean_distance_from_an_empty_site_of_Zr_to_its_neighbours_Å": [2.317, 2.336, 2.355, 2.373, 2.391]}, "(-1/-3)_above_the_valence_band_eV": [1.95, 1.902, 1.865, 1.831, 1.809]}, "uniaxial_stress_along_[1 0 0]_unless_another_is_named": {"strain_%": [-1.0, 0.0, 1.0], "stress_GPa": [-3.79, 0.0, 3.49], "volume_change_per_unit_strain": 0.65, "band_gap_eV": [6.536, 6.493, 6.449], "charge_-1": {"direction": ["[0 1 0]", null, "[1 0 0]"], "change_in_formation_energy_meV": [-60, 0, -91], "mean_distance_from_H_to_its_1_nearest_O_Å": [0.973, 0.973, 0.973], "mean_distance_from_an_empty_site_of_Zr_to_its_neighbours_Å": [2.273, 2.278, 2.288]}, "charge_-3": {"direction": ["[0 1 0]", null, "[1 0 0]"], "change_in_formation_energy_meV": [27, 0, -74], "mean_distance_from_H_to_its_1_nearest_O_Å": [0.97, 0.97, 0.97], "mean_distance_from_an_empty_site_of_Zr_to_its_neighbours_Å": [2.346, 2.355, 2.363]}, "(-1/-3)_above_the_valence_band_eV": [1.908, 1.865, 1.873]}}, "run_times": ["HSE06 relaxation and search for lower states of the perfect supercell, in the DFT code (180 atoms): 40 s on one H100.", "HSE06 relaxation and search for lower states, in the DFT code, 2 runs (180 atoms): 36 to 37 s each on one H100.", "HSE06 relaxations and searches for lower states under strain of the perfect supercell, in the DFT code, 4 runs (180 atoms): 57 to 122 s each on one H200.", "HSE06 relaxations and searches for lower states under strain, in the DFT code, 2 runs (180 atoms): 241 to 277 s each on one H100.", "DD-r²SCAN relaxation and search for lower states of the perfect supercell, in the DFT code (180 atoms): 60 s on one H100.", "DD-r²SCAN relaxation and search for lower states, in the DFT code, 2 runs (180 atoms): 55 to 56 s each on one H100.", "r²SCAN relaxation and search for lower states of the perfect supercell, in the DFT code (180 atoms): 416 s on 8 vCPUs (AMD EPYC).", "r²SCAN relaxation and search for lower states, in the DFT code, 2 runs (180 atoms): 236 to 314 s each on 8 vCPUs (AMD EPYC)."]}